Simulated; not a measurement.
{"formula": "LuCu6O8Br", "space_group": "Fm-3m", "property": "band gap", "method": {"name": "HSE06, without phonons or spin–orbit coupling", "program": "dft", "known_error": "In our tests HSE06 and r²SCAN disagreed on which magnets are half-metals, as on Co₂MnSi and Co₂FeSi, and we have no test of one spin's gap against measurement."}, "notes": ["HSE06 exaggerates a metal's splitting of the spins, and can make a half-metal of one that really has no such gap, or no moments.", "The calculation keeps the crystal's symmetry, so it could miss a gap that needs orbitals or charges to order, or atoms to pair.", "The remaining notes are on the crystal's structure and ground state.", "Without a U, r²SCAN can turn an insulating oxide or halide with moments into a metal.", "r²SCAN can give a metal moments that are too large, or that the real one lacks, and can choose the wrong order."], "caution": "The crystal's structure or ground state is in some doubt; see the notes after the results.", "values": {"band_gap_eV": 0.0, "gap_of_one_spin_eV": 2.4, "sizes_of_the_largest_moments_within_atomic_spheres_μB": {"Cu": 0.72}}, "structure": {"cell": {"a": 9.16}, "sites": [["Lu", "4a", 0, 0, 0], ["Cu", "24d", 0, 0.25, 0.25], ["Br", "4b", 0.5, 0.5, 0.5], ["O", "32f", 0.1434, 0.1434, 0.1434]], "relaxed_in": "r²SCAN", "starting_structure": "a guess, made by putting other elements into another crystal's structure, and relaxing or resizing it with learned potentials"}, "ground_state": {"method": "r²SCAN", "program": "dft", "energy_above_hull_meV_per_atom": 0, "band_gap_eV": 0.0, "magnetic_order": "ferrimagnetic"}, "notes_on_the_results": {"notes": ["It is a half-metal in HSE06: the minority spin has a gap of 2.40 eV, with the Fermi level about 0.6 eV above the gap's lower edge.", "In r²SCAN it is a half-metal too.", "The remaining notes are on the crystal's structure and ground state.", "In its magnetic order, a distortion strains the crystal by up to 0.3% and shifts atoms by up to 0.03 Å, which is averaged out in the structure that is given."]}, "run_times": {"this_property": ["HSE06 single point with band energies, 2 runs (16 atoms, 75 k-points, bands at 13 k-points, spin-polarised): 56 to 66 s each on 16 vCPUs (AMD EPYC).", "PBEsol+U single point, 2 runs (16 atoms, 16 k-points, spin-polarised): 8 to 11 s each on 4 vCPUs (Intel Xeon).", "PBEsol+U search for the lowest filling of the orbitals (16 atoms, 16 k-points, spin-polarised, light settings): 27 s on 4 vCPUs (Intel Xeon).", "Together these used 36 vCPU-minutes."]}}